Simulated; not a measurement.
{"property": "nucleation of a metal on a surface: a small cluster, flat against heaped", "metal": "Rh", "atoms": 4, "substrate": "bare monoclinic ZrO₂(-111)", "series": ["Rh clusters on bare monoclinic ZrO₂(-111), by the number of atoms", "Clusters of 4 atoms on bare monoclinic ZrO₂(-111), by the metal", "Clusters of 4 Rh atoms, by the substrate"], "slab": "The slab was cut from the bulk crystal, with 3 trilayers, of which the lowest is held. Its back is bare and relaxed. Its cell has 108 atoms.", "method": "Plane-wave PAW DFT, with a dipole correction, a 2×2 k-mesh and 0.03 eV of Gaussian smearing, from which the energies are extrapolated to none. r²SCAN+rVV10 (cutoff 570 eV) chose the structures. PBEsol (510 eV) and rev-vdW-DF2 (510 eV) relaxed those again wherever they give a value, with no wider search. All are on r²SCAN+rVV10's lattice. HSE06+D3(BJ) (510 eV) gives single points on r²SCAN+rVV10's structures. In the DFT code each final energy had a search for lower electronic states with collinear spins, which doesn't try every magnetic order. There is no spin–orbit, zero-point or thermal term, and no vibrations were calculated. The free atom is in each method's lowest state, which needn't be the real atom's.", "search": "The learned potentials PET-MAD-S v1.6.0 and PET-OMat-S v1.0.0 (with D3) and a third one relaxed 510 random, grown and altered starts, and any that split or came within 4.3 Å of its periodic image was dropped. r²SCAN+rVV10 at 450 eV on a 1×1 k-mesh shifted off Γ began to relax 25 of their low structures, and went on with 7, of which 4 had the full settings. A potential also chose some of the relaxations' steps, but every structure here ends on DFT's own forces (at most 0.06 eV/Å, or 0.08 in the other relaxed methods).", "definitions": "A cluster is heaped if an atom sits on top of others, or stands over 1.2 Å above one and clearly further from the slab, so an upright one counts. Any other is called flat, and can be tilted, puckered or even three-dimensional. Either may be a saddle. One under which a bond of the slab has parted counts apart, as reacted. Reactions, alloying and defects weren't searched for. But for their difference, the energies are of the lower of flat and heaped, and a positive binding is a gain.", "known_errors": "This method missed our own marks against measurements. In r²SCAN+rVV10, dimers' binding on metals had a median error of 47% (0.09 eV; always guessing the measured median gives 34%), too strong in 6 of 14, with the right sign in 10 of 11 changes over 0.1 eV. Lone atoms' binding, nearly all on metals, had a median error of 26% (0.53 eV; always guessing the measured median gives 15%), too strong in 21 of 26, with the right sign in 48 of 62 changes over 0.1 eV. Whether the flat cluster of six is the lower gave the observed wetting in 50 of 59 pairs, and wrongly said 'wets' in 9 and 'does not wet' in 0, while guessing that metals alone are wetted gets 50. No nitride, silica or passivated face was among these. A search of twice the effort from another seed, on 25 random pairs of this sort, ended over 0.1 eV lower for 8 of 129 structures and as much higher for 1 (by at most 1.2 eV, or 11% of that one's binding against free atoms). It found 6 forms that the first hadn't, and missed 3. With a denser mesh (and a metal one layer thicker) or a wider sheet, the binding per atom of 12 clusters of four against free atoms moved by at most 0.09 eV (2%). Heaped less flat moved by at most 0.11 eV (10% of its mean size), but for one case whose new search missed the lowest heap, by 2.0 eV.", "doubts": ["Some of these results are doubtful; see the notes after them."], "energies_eV": {"heaped less flat, for the whole cluster (positive if flat is lower)": {"r²SCAN+rVV10": -0.49, "PBEsol": -0.85, "rev-vdW-DF2": -0.67, "HSE06+D3(BJ)": -0.65}, "binding per atom, against lone adatoms": {"r²SCAN+rVV10": 1.01, "PBEsol": 1.21, "rev-vdW-DF2": 1.12, "HSE06+D3(BJ)": 0.81}, "binding of the last atom, against a lone adatom": {"r²SCAN+rVV10": 1.69, "PBEsol": 2.25, "rev-vdW-DF2": 2.12}, "energy per atom over the bulk metal": {"r²SCAN+rVV10": 2.07, "PBEsol": 2.18, "rev-vdW-DF2": 2.05}, "binding per atom, against free atoms": {"r²SCAN+rVV10": 3.72, "PBEsol": 4.5, "rev-vdW-DF2": 4.06, "HSE06+D3(BJ)": 3.19}, "binding against two clusters, of 2 and 2 atoms": {"r²SCAN+rVV10": 1.42, "PBEsol": 1.51, "rev-vdW-DF2": 1.55, "HSE06+D3(BJ)": 0.76}}, "agreement_on_the_sign": {"heaped less flat, for the whole cluster (positive if flat is lower)": "all 4 methods agree", "binding per atom, against lone adatoms": "all 4 methods agree"}, "structures_in_r²SCAN+rVV10": {"surface_cell_ang": [[11.97, 0.0], [-4.98, 11.11]], "flat": {"shape": "planar", "raised_atoms": 0, "distances_between_neighbours_ang": [2.34, 2.35, 2.42, 2.5], "each_atom's_nearest_in_the_slab_ang": ["O 2.46, Zr 2.64", "O 2.14, O 2.26", "O 2.56, Zr 2.62", "O 2.11"], "heights_over_the_clean_slab's_highest_atom_but_H_ang": [1.03, 0.81, 1.37, 1.22], "largest_move_of_a_slab_atom_but_H_ang": 0.59, "bader_charge_e": 0.19, "atoms'_Hirshfeld_moments_muB": [0.8, 1.0, 0.7, 1.3], "moment_of_the_cell_muB": 4.0, "highest_filled_and_lowest_empty_level_on_the_mesh_from_the_vacuum_eV": [-4.69, -4.08], "binding_within_the_cluster_lifted_off_and_frozen_eV": 8.83, "binding_of_that_frozen_cluster_to_the_slab_eV": 5.56, "distance_to_its_periodic_image_ang": 8.7, "atoms_from_its_middle_ang": ["Rh 1.68 0.14 -0.08", "Rh 0.05 -1.73 -0.30", "Rh -1.64 -0.08 0.26", "Rh -0.09 1.67 0.12"], "nearest_slab_atoms_ang": ["O 0.11 3.42 -1.05", "O -0.46 -3.67 -1.05", "O -0.79 -1.28 -2.35", "O 3.16 -1.11 -1.60", "O -3.20 -1.09 -1.50", "Zr -1.96 0.61 -2.25", "Zr 1.18 -0.65 -2.55", "O -0.04 1.18 -2.84", "Zr -2.12 -2.92 -2.04", "O -2.60 2.71 -1.63", "Zr 1.30 2.72 -2.61", "Zr 4.29 0.80 -1.99", "O 3.15 2.71 -1.55", "O 1.65 -2.68 -3.06", "O 2.47 0.89 -3.28"]}, "heaped": {"shape": "three-dimensional", "raised_atoms": 1, "distances_between_neighbours_ang": [2.41, 2.44, 2.45, 2.55, 2.56, 2.59], "each_atom's_nearest_in_the_slab_ang": ["O 4.24", "O 2.16", "O 2.14, O 2.45", "O 2.14, O 2.20"], "heights_over_the_clean_slab's_highest_atom_but_H_ang": [2.7, 1.09, 0.82, 0.54], "largest_move_of_a_slab_atom_but_H_ang": 0.46, "bader_charge_e": 0.1, "atoms'_Hirshfeld_moments_muB": [0.5, 0.5, 0.7, 0.2], "moment_of_the_cell_muB": 2.0, "highest_filled_and_lowest_empty_level_on_the_mesh_from_the_vacuum_eV": [-4.71, -4.08], "binding_within_the_cluster_lifted_off_and_frozen_eV": 9.21, "binding_of_that_frozen_cluster_to_the_slab_eV": 5.67, "distance_to_its_periodic_image_ang": 9.6, "atoms_from_its_middle_ang": ["Rh -0.24 0.18 1.41", "Rh 1.52 -0.31 -0.20", "Rh -0.86 -1.19 -0.47", "Rh -0.42 1.32 -0.75"], "nearest_slab_atoms_ang": ["O -0.62 1.29 -2.88", "O -1.37 -1.19 -2.55", "O 2.71 -1.07 -1.84", "O -0.43 3.46 -1.26", "O -1.02 -3.50 -1.24", "Zr 0.64 -0.57 -2.68", "Zr -2.59 0.62 -2.45", "Zr 0.80 2.87 -2.81", "Zr -2.68 -2.85 -2.22", "O -3.75 -0.97 -1.73", "Zr 3.73 0.92 -2.15", "O -3.15 2.73 -1.83"]}}, "states_in_HSE06+D3(BJ)": {"flat": {"moment_of_the_cell_muB": 4.0, "highest_filled_and_lowest_empty_level_on_the_mesh_from_the_vacuum_eV": [-5.27, -3.58]}, "heaped": {"moment_of_the_cell_muB": 2.0, "highest_filled_and_lowest_empty_level_on_the_mesh_from_the_vacuum_eV": [-5.23, -3.61]}, "clean slab": {"band_edges_from_the_vacuum_on_a_2x2_mesh_through_Gamma_eV": [-7.54, -2.34]}, "D3's_part_of_heaped_less_flat_which_can_jump_with_coordination_eV": 0.09}, "lone_adatom": {"binding_against_the_free_atom_eV": {"r²SCAN+rVV10": 2.71, "PBEsol": 3.29, "rev-vdW-DF2": 2.93, "HSE06+D3(BJ)": 2.37}, "in_r²SCAN+rVV10": {"each_atom's_nearest_in_the_slab_ang": ["O 2.12, O 2.18"], "heights_over_the_clean_slab's_highest_atom_but_H_ang": [0.45], "largest_move_of_a_slab_atom_but_H_ang": 0.53, "bader_charge_e": 0.09, "atoms'_Hirshfeld_moments_muB": [0.9], "moment_of_the_cell_muB": 1.0, "highest_filled_and_lowest_empty_level_on_the_mesh_from_the_vacuum_eV": [-4.98, -3.17]}}, "free_atom's_unpaired_electrons": {"r²SCAN+rVV10": 3.0, "PBEsol": 3.0, "rev-vdW-DF2": 3.0, "HSE06+D3(BJ)": 3.0}, "bulk_metal_cohesive_energy_eV": {"r²SCAN+rVV10": 5.79, "PBEsol": 6.67, "rev-vdW-DF2": 6.11}, "clean_slab_in_r²SCAN+rVV10": {"band_edges_from_the_vacuum_on_a_2x2_mesh_through_Gamma_eV": [-6.85, -2.73]}, "other_runs": "Those of the lone adatom, the clean slab and the other references are in this pair's record of two atoms, and each smaller cluster's in its own.", "notes_on_the_results": {"doubts": ["With 1 Rh a reacted structure lies lower in r²SCAN+rVV10, so the intact ones that the energies use are only metastable."]}, "run_times": ["relaxations with a learned potential, and not DFT, 5 runs (112 atoms): 2 to 19 s each on one shared H100.", "search for a cluster's structures on the learned potential PET-MAD-S v1.6.0 (112 atoms): 759 s on 8 vCPUs (Intel Xeon).", "search for a cluster's structures on the learned potential PET-OMat-S v1.0.0 (112 atoms): 649 s on 8 vCPUs (AMD EPYC).", "r²SCAN+rVV10 points of a first look at a cluster, in the DFT code, 14 runs (112 atoms): 302 to 806 s each on 8 vCPUs (AMD EPYC, AMD EPYC 9755, Intel Xeon).", "r²SCAN+rVV10 points of a first look at a cluster (first steps chosen on PET-MAD-S v1.6.0, corrected to them), in the DFT code, 6 runs (112 atoms): 349 to 854 s each on 8 vCPUs (AMD EPYC 9755, Intel Xeon).", "r²SCAN+rVV10 points of a first look at a cluster (first steps chosen on PET-OMat-S v1.0.0, corrected to them), in the DFT code, 5 runs (112 atoms): 224 to 773 s each on 8 vCPUs (AMD EPYC, AMD EPYC 9755, Intel Xeon).", "r²SCAN+rVV10 points that relax a cluster (first steps chosen on PET-MAD-S v1.6.0, corrected to them), in the DFT code, 2 runs (112 atoms): 350 to 443 s each on 8 vCPUs (AMD EPYC 9755, Intel Xeon).", "r²SCAN+rVV10 points that relax a cluster, in the DFT code, 3 runs (112 atoms): 337 to 370 s each on 8 vCPUs (AMD EPYC, AMD EPYC 9755).", "r²SCAN+rVV10 points that relax a cluster (first steps chosen on PET-OMat-S v1.0.0, corrected to them), in the DFT code, 2 runs (112 atoms): 119 to 452 s each on 8 vCPUs (AMD EPYC).", "r²SCAN+rVV10 points that relax a cluster, with the search for lower states, in the DFT code (112 atoms): 7,702 s on 16 vCPUs (Intel Xeon).", "r²SCAN+rVV10 points that relax a cluster, with the search for lower states (first steps chosen on PET-MAD-S v1.6.0, corrected to them), in the DFT code, 2 runs (112 atoms): 1,676 to 1,844 s each on 16 vCPUs (AMD EPYC).", "r²SCAN+rVV10 points that relax a cluster, with the search for lower states (first steps chosen on PET-OMat-S v1.0.0, corrected to them), in the DFT code (112 atoms): 2,902 s on 16 vCPUs (Intel Xeon).", "PBEsol points that relax a cluster, with the search for lower states, in the DFT code, 2 runs (112 atoms): 1,070 to 1,167 s each on 16 vCPUs (AMD EPYC, Intel Xeon).", "rev-vdW-DF2 points that relax a cluster, with the search for lower states, in the DFT code (112 atoms): 4,104 s on 16 vCPUs (Intel Xeon).", "HSE06+D3(BJ) single point of a cluster on its slab, with the search for lower states, in the DFT code, 2 runs (112 atoms): 350 to 355 s each on one H100.", "r²SCAN+rVV10 single points of a cluster lifted off its slab, with the search for lower states, in the DFT code, 2 runs (4 atoms): 538 to 975 s each on 8 vCPUs (AMD EPYC, Intel Xeon).", "PBEsol points that relax a cluster, with the search for lower states (first steps chosen on PET-MAD-S v1.6.0, corrected to them), in the DFT code (112 atoms): 419 s on 16 vCPUs (AMD EPYC).", "rev-vdW-DF2 points that relax a cluster, with the search for lower states (first steps chosen on PET-MAD-S v1.6.0, corrected to them), in the DFT code (112 atoms): 377 s on 16 vCPUs (AMD EPYC)."]}